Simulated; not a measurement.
{"series": "Adsorption of the hydrides of Si, P, S and Cl on Si(100)-(2×1), with one Br on each dimer atom", "what_changes": "the element", "about": "These values are gathered from the members' own records, and the series may have further members that aren't given here. A pair of members is compared in the methods that have both. The methods disagree on it if two put it in opposite orders, each by more than any stated margin, and it's otherwise too close to tell if one is within that margin. Signs are counted likewise. A percentage is null where the mean size is within the margin. Agreement between methods doesn't show that they're right.", "quantities": [{"quantity": "adsorption energy, in eV", "methods_and_checks": ["Plane-wave PAW DFT, with one adsorbate in a periodic slab's cell. A learned potential proposed the poses, r²SCAN+rVV10 relaxed the best, and the other functionals took its lowest structure, which they relaxed again on metals and left as it was elsewhere, so another form may be lower in them. Each value is for the lowest structure found in which the adsorbate stays whole, counted from the clean slab and the free adsorbate, and is negative for binding. A member that reacted in every start, or in effect in its lowest structure, is missing. Reactions weren't searched for and no barrier was calculated, so a member with no remark on a lower product may be only metastable too. Members can also differ in their cell, as each one's coverage shows, and unlike surfaces in their slab's thickness and in how fully they're ended."], "members": [{"member": "SiH4", "note": "0.8 per nm²; no bond to the surface; its class is unchecked against measurements", "r²SCAN+rVV10": -0.15, "rev-vdW-DF2": -0.14, "RPBE-D3": -0.16, "HSE06-D3": -0.2, "ωB97M-V": -0.18}, {"member": "PH3", "note": "0.8 per nm²; no bond to the surface; its class is unchecked against measurements", "r²SCAN+rVV10": -0.17, "rev-vdW-DF2": -0.16, "RPBE-D3": -0.17, "HSE06-D3": -0.21, "ωB97M-V": -0.19}, {"member": "H2S", "note": "0.8 per nm²; no bond to the surface; its class is unchecked against measurements", "r²SCAN+rVV10": -0.2, "rev-vdW-DF2": -0.17, "RPBE-D3": -0.2, "HSE06-D3": -0.22, "ωB97M-V": -0.2}, {"member": "HCl", "note": "0.8 per nm²; no bond to the surface; its class is unchecked against measurements", "r²SCAN+rVV10": -0.2, "rev-vdW-DF2": -0.16, "RPBE-D3": -0.18, "HSE06-D3": -0.19, "ωB97M-V": -0.19}], "agreement": {"margin": 0.05, "all methods": {"on_each_member's_sign": {"agree": 4, "disagree": 0}, "on_each_pair's_order": {"agree": 0, "disagree": 0, "too_close_to_tell": 6}}, "rev-vdW-DF2 against r²SCAN+rVV10": {"on_each_member's_sign": {"agree": 4, "disagree": 0}, "on_each_pair's_order": {"agree": 0, "disagree": 0, "too_close_to_tell": 6}, "mean_difference": 0.0225, "mean_absolute_difference_as_percent_of_the_mean_size": 12.5, "mean_absolute_difference_in_changes_between_members_as_percent_of_their_mean_size": null}, "RPBE-D3 against r²SCAN+rVV10": {"on_each_member's_sign": {"agree": 4, "disagree": 0}, "on_each_pair's_order": {"agree": 0, "disagree": 0, "too_close_to_tell": 6}, "mean_difference": 0.0025, "mean_absolute_difference_as_percent_of_the_mean_size": 4.2, "mean_absolute_difference_in_changes_between_members_as_percent_of_their_mean_size": null}, "HSE06-D3 against r²SCAN+rVV10": {"on_each_member's_sign": {"agree": 4, "disagree": 0}, "on_each_pair's_order": {"agree": 0, "disagree": 0, "too_close_to_tell": 6}, "mean_difference": -0.025, "mean_absolute_difference_as_percent_of_the_mean_size": 16.7, "mean_absolute_difference_in_changes_between_members_as_percent_of_their_mean_size": null}, "ωB97M-V against r²SCAN+rVV10": {"on_each_member's_sign": {"agree": 4, "disagree": 0}, "on_each_pair's_order": {"agree": 0, "disagree": 0, "too_close_to_tell": 6}, "mean_difference": -0.01, "mean_absolute_difference_as_percent_of_the_mean_size": 8.3, "mean_absolute_difference_in_changes_between_members_as_percent_of_their_mean_size": null}}}]}